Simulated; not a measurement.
{"title": "Diffusion of Na through ordered Ta₄N₃, as an interstitial", "series": ["Guests in ordered Ta₄N₃, between the sites", "Na in conducting nitrides, between the sites"], "method": "Plane-wave PAW DFT in our DFT code, in a neutral periodic cell of the ideal crystal, of fixed size, at 0 K, with no zero-point energy or spin–orbit coupling. The learned potential PET-MAD-S 1.6 proposed starting structures, and gives none of the values. r²SCAN relaxed them with quicker settings: a 2×2×2 k-mesh, a smearing of 0.2 eV, coarser grids, larger cores for a host's late metals, and plane waves that fade out around 390 eV. r²SCAN's energies are single points at those structures, on a 6×6×6 mesh (interpolated from a coarser one) with that cutoff at 510 eV and a search for lower electronic and magnetic states, and are extrapolated from a smearing of 0.1 eV to none. PBEsol, RPBE and optB86b-vdW gave single points on the coarse mesh, with spin only where r²SCAN has moments and with those structures stretched to each one's own lattice, and take r²SCAN's correction for the mesh. Tantalum has 13 valence electrons.", "search": "Since a low form had been set aside, a wider search let a displaced atom go about 6.1 Å from the guest, in place of 4.7. That one is kept. In it the potential found 33 forms and tried 148 paths between them. Over all the searches, r²SCAN made 85 relaxations, screened the saddles that could matter by single points, and made 48 climbing-image elastic bands, from bent starts. No saddle's vibrations were calculated. The search lets the guest push out a host atom that stays near, but adds no other defect to the ideal crystal. This is diffusion through the perfect lattice, while in a real film grain boundaries are often much faster.", "definitions": "The migration barrier is the highest saddle of the lowest path found on which the guest can travel without end, over the defect's lowest form. The highest saddle over the guest's own element is the solution energy plus the barrier. The guest comes from body-centred cubic Na. A relaxation volume is by how much the defect would swell the crystal at a fixed shape (which the bulk modulus also assumes), and directions are on the conventional cell's three axes.", "known_errors": "Interstitials' barriers in compounds haven't been checked against measurements. In tests, a final mesh 1.6 times as dense moved 9 barriers by 0.01 eV on average (0.4% of their size, and 0.03 eV at most), and 21 vacancies' formation energies by 0.03 eV on average (1.4% of their size, and 0.13 eV at most). Cells of twice the size moved 14 barriers by 0.09 eV on average (3.0% of their size, and 0.39 eV at most), and 12 vacancies' formation energies by 0.07 eV on average (2.3% of their size, and 0.29 eV at most). VASP in our DFT code's place moved 7 barriers by 0.01 eV on average (0.3% of their size, and 0.02 eV at most), and 4 vacancies' formation energies by 0.01 eV on average (0.3% of their size, and 0.02 eV at most). The search can miss a lower path or form. Of 53 routes that a test searched again, twice as hard and with other potentials, 4 ended with a saddle or a resting form over 0.1 eV lower, and 2 with one that much higher, by up to 23% of the barrier. ", "host": {"name": "ordered Ta₄N₃", "structure": "Nb₄N₃ type, which is rock salt with ordered vacancies on a quarter of the nitrogen sites", "space_group": "I4/mmm (139)", "r²SCAN lattice constants, Å": [4.381, 4.381, 8.578], "r²SCAN bulk modulus, GPa": 324, "supercell": "112 sites, at least 12.26 Å from their images", "formation energy, eV per atom": {"r²SCAN": -1.06, "PBEsol": -1.1, "RPBE": -0.75, "optB86b-vdW": -1.09}, "r²SCAN mean Bader charges, e": {"Ta": 1.41, "N": -1.89}}, "values": {"migration barrier, eV": {"r²SCAN": 2.02, "PBEsol": 2.58, "RPBE": 2.15, "optB86b-vdW": 2.35}, "solution energy, eV": {"r²SCAN": 8.76, "PBEsol": 8.68, "RPBE": 8.72, "optB86b-vdW": 8.49}, "highest saddle over the guest's own element, eV": {"r²SCAN": 10.78, "PBEsol": 11.25, "RPBE": 10.86, "optB86b-vdW": 10.84}, "directions": "That barrier is for travel within the (0 0 1) plane or any equivalent.", "migration barrier in all three dimensions, eV": {"r²SCAN": 2.79, "PBEsol": 3.02, "RPBE": 2.57, "optB86b-vdW": 2.87}, "agreement": "r²SCAN, PBEsol, RPBE and optB86b-vdW put the migration barrier from 2.02 to 2.58 eV, a spread of 28% of r²SCAN's value."}, "rates": {"about": "Each is log₁₀ of a rate in s⁻¹, as ν exp(−E/kT) with that functional's energy. ν is 4.4 THz, the frequency in a sine-shaped well of the limiting hop's r²SCAN height, length and mass. That leaves out the entropy and the number of equivalent hops, which can add two or more decades, and an error of 0.1 eV is 0.75 decades at 400 °C.", "one interstitial's passages over the highest saddle": {"100 °C": {"r²SCAN": -14.7, "PBEsol": -22.1, "RPBE": -16.4, "optB86b-vdW": -19.1}, "400 °C": {"r²SCAN": -2.5, "PBEsol": -6.6, "RPBE": -3.4, "optB86b-vdW": -5.0}, "800 °C": {"r²SCAN": 3.2, "PBEsol": 0.5, "RPBE": 2.6, "optB86b-vdW": 1.6}}}, "the lowest form, in r²SCAN": {"form": "The guest lies off the sites, 1.59 Å from the nearest.", "guest's nearest atoms' distances, Å": {"Ta": [2.25, 2.28, 2.29, 2.72, 2.8, 2.8], "N": [2.27, 2.27, 2.43]}, "guest's Bader charge, e": 0.66, "guest's Bader volume, Å³": 5.4, "guest's moment, μB": 0.0, "relaxation volume, Å³": 14.0, "atoms around the guest (x y z from it, Å)": "Ta 0.73 -0.74 2.00; N 0.48 1.63 1.51; N -1.63 -0.49 1.51; Ta 0.58 2.10 -0.69; Ta -2.10 -0.58 -0.69; N -1.67 1.67 -0.55; Ta 0.47 -0.47 -2.64; Ta 2.69 -0.48 -0.60; Ta 0.47 -2.70 -0.60; Ta -1.69 1.69 1.77; N 2.75 -0.47 1.57; N 0.47 -2.76 1.57; N 2.68 1.75 -0.54; N -1.75 -2.68 -0.54; N 0.49 1.78 -2.76; N -1.78 -0.49 -2.76"}, "the highest saddle, in r²SCAN": {"on a hop in which": "the guest moves 2.43 Å and an atom of Ta moves 1.47 Å", "guest's nearest atoms' distances, Å": {"N": [1.96, 2.0, 2.0], "Ta": [2.29, 2.29, 2.3, 2.42]}, "guest's Bader charge, e": 0.71, "guest's Bader volume, Å³": 5.1, "guest's moment, μB": 0.0, "relaxation volume, Å³": 18.7, "atoms around the guest (x y z from it, Å)": "N 0.95 0.95 -1.43; N -1.48 0.88 1.02; N 0.88 -1.48 1.02; Ta -1.53 1.11 -1.30; Ta 1.11 -1.53 -1.29; Ta 1.07 1.06 1.74; Ta -1.52 -1.52 1.10; N 0.87 3.07 1.04; Ta 0.86 3.04 -1.14; Ta 3.04 0.86 -1.14; N 3.07 0.87 1.04; Ta -1.29 3.06 0.87; Ta 3.06 -1.29 0.87"}, "path": {"about": "Energies here are r²SCAN's with the quicker settings, over form A, which is the lowest with the final ones. These hops can be repeated without end, and each round advances the guest by 3.1 Å along [1 1 0] on average.", "forms": {"A": {"energy, eV": 0.0, "form": "The guest lies off the sites, 1.59 Å from the nearest."}, "B": {"energy, eV": 0.31, "form": "The guest lies off the sites, 1.43 Å from the nearest. Empty or shared site: Ta (1.4 Å from the guest). An atom of Ta (2.2 Å from the guest) lies off the sites, 2.18 Å from an atom of N."}, "C": {"energy, eV": 0.29, "form": "The guest lies off the sites, 0.7 Å from the nearest. Empty or shared site: Ta (0.7 Å from the guest). An atom of Ta lies off the sites, 2.18 Å from the guest."}}, "hops": [{"from": "A", "to": "B", "in which": "the guest moves 0.78 Å", "top, eV": 0.32}, {"from": "B", "to": "A", "in which": "the guest moves 0.78 Å", "top, eV": 0.32}, {"from": "A", "to": "C", "in which": "the guest moves 2.43 Å and an atom of Ta moves 1.47 Å", "top, eV": 2.09}, {"from": "C", "to": "C", "in which": "an atom of Ta moves 0.86 Å", "top, eV": 0.53}, {"from": "C", "to": "A", "in which": "the guest moves 2.43 Å and an atom of Ta moves 1.47 Å", "top, eV": 2.09}]}, "notes_on_the_results": {"doubts": ["In r²SCAN this ideal crystal would gain by forming vacancies at any chemical potentials, so a real one probably differs from it, and nothing is given for an equilibrium."]}, "run_times": ["r²SCAN relaxation of the perfect supercell, in our DFT code (112 atoms): 73 s on 16 vCPUs (AMD EPYC).", "r²SCAN single points at the full cutoff, on the fine mesh with a search for lower electronic states, and on the coarse mesh, in our DFT code (112 atoms): 1,028 s on 16 vCPUs (AMD EPYC).", "single points in PBEsol, RPBE, optB86b-vdW, in our DFT code (112 atoms): 108 s on 8 vCPUs (AMD EPYC).", "relaxations of a reference crystal or molecule in each functional, in our DFT code, 8 runs (1 to 7 atoms): 5 to 128 s each on 8 vCPUs (AMD EPYC).", "a search for forms and paths with the learned potential PET-MAD-S 1.6, which only proposes structures, 2 runs (113 atoms): 2,330 to 3,180 s each on 8 vCPUs (AMD EPYC, Intel Xeon).", "a stretch of the search for the lowest path, which is many r²SCAN relaxations and elastic bands, in our DFT code, 2 runs (113 atoms): 668 to 852 s each on one H100.", "r²SCAN single points at the full cutoff, on the fine mesh with a search for lower electronic states, and on the coarse mesh, in our DFT code, 4 runs (113 atoms): 42 to 49 s each on one H100.", "single points in PBEsol, RPBE, optB86b-vdW, in our DFT code (113 atoms): 34 s on one H100."]}